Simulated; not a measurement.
{"formula": "BaIr4As12", "space_group": "Im-3", "property": "orbital make-up of the electronic states", "method": {"name": "r²SCAN, with Löwdin's projections of the states", "program": "our DFT code", "known_error": "In our tests on 61 crystals, our DFT code and VASP agreed within 0.05 eV on a centre and 1 point on a share nine times in ten, but another choice of orbitals often changes a share by 10 to 60% of itself, and typically moves a centre by 0.1 eV, or by 0.3 for an early metal's d and 0.7 for a metal's p."}, "notes": ["Our DFT code projects the states on free atoms' orbitals, made orthogonal by Löwdin's method, and our own script averages over energy, so counts and shares are approximate.", "A shell's centre is the mean energy of the middle 80% of its filled states, over all its element's atoms, and its marks are the means around their 10% and 90% points. Its count includes its share of the bonds, so a formally empty shell has one too.", "Energies are from the Fermi level, and states are counted down to −12 eV, or −17 for Ba 5p, As 4s and As 4p. A shell may have gaps between its marks, so its centre is a mean and needn't be a level. Weight in a distant band can pull a mark far out, and the centre too.", "Densities of states are of both spins, and are converged to about 5%, except beside narrow peaks and in dips. Those at the Fermi level are averaged over about 0.1 eV, so beside a steep edge they take in its tail.", "The rest of the states lies in shells that aren't named, such as most elements' outer s, or in no orbital, as between the atoms. Most metals' empty p shells aren't projected on, so their neighbours' counts and shares take in part of that weight.", "The empty d shell of Ba is projected on for the shares, and not for the counts.", "The d shell of Ba is wide enough to take in part of the neighbours' states, so its weight at the Fermi level can be too high.", "These states are calculated without spin–orbit coupling, which would split Ba 5p and Ir 5d."], "structure": {"cell": {"a": 8.644}, "sites": [["Ba", "2a", 0, 0, 0], ["Ir", "8c", 0.25, 0.25, 0.25], ["As", "24g", 0, 0.1488, 0.3517]], "relaxed_in": "r²SCAN", "starting_structure": "a guess, made by putting other elements into another crystal's structure, and relaxing or resizing it with learned potentials"}, "values": {"filled_shells": {"Ba 5p": {"electrons_per_atom": 5.9, "centre_eV": -14.52, "lower_mark_eV": -15.3, "upper_mark_eV": -12.1}, "Ir 5d": {"electrons_per_atom": 7.8, "centre_eV": -4.28, "lower_mark_eV": -6.6, "upper_mark_eV": -2.6}, "As 4s": {"electrons_per_atom": 1.7, "centre_eV": -12.33, "lower_mark_eV": -15.0, "upper_mark_eV": -6.9}, "As 4p": {"electrons_per_atom": 3.4, "centre_eV": -4.95, "lower_mark_eV": -9.3, "upper_mark_eV": -2.4}}, "states_at_the_fermi_level_per_eV_per_atom": 0.55, "mean_states_per_eV_per_atom_in_ranges_from_the_fermi_level": {"−1.5 to 0 eV": 0.081, "−0.3 to 0 eV": 0.39, "0 to 0.3 eV": 0.7, "0 to 1.5 eV": 0.6}, "shares_at_the_fermi_level_percent": {"As 4p": 42, "Ir 5d": 29, "As 4s": 18, "Ba 5d": 5, "the rest": 7}, "states_at_the_fermi_level_per_eV_per_atom_of_its_element": {"Ba 5d": 0.48, "Ir 5d": 0.67, "As 4s": 0.14, "As 4p": 0.33}}, "ground_state": {"method": "r²SCAN", "program": "our DFT code", "energy_above_hull_meV_per_atom": 71, "magnetic_order": "none"}, "notes_on_the_results": {"notes": ["Within 1.5 eV of the Fermi level the density of states, per eV and atom and averaged over about 0.1 eV, is highest (0.77) at +0.20 eV. Unaveraged, it is under 0.002, as in a gap or a very light band, from about −1.03 to −0.38 eV.", "The remaining notes are on the crystal's structure and ground state.", "The ground state's Fermi level lies about 0.4 eV above a gap of about 0.3 eV, with 2 electrons between them for every 17 atoms."]}, "run_times": {"this_property": ["Our DFT code, r²SCAN single point with density of states, 2 runs (17 atoms, 6×6×6 k-mesh, 11×11×11 k-mesh for the density of states): 28 to 48 s each on 16 vCPUs (Intel Xeon).", "Of these, the runs added for the analysis of the shells (methods run: r²SCAN) used 7.5 vCPU-minutes.", "Of these, the runs added for the analysis of the Fermi level (methods run: r²SCAN) used 13 vCPU-minutes.", "A calculation may also rest on runs that weren't added for it."]}}